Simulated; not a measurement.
{"formula": "RbPb2Cl5", "space_group": "P2_1/c", "property": "relaxed structure and ground state", "method": {"name": "PBE", "program": "dft", "in_general": "The crystal is relaxed with density functional theory in a plane-wave PAW code, using PBE, a GGA functional, with spin. DFT starts from a learned potential's guess (PET-MAD or PET-OMat) where that lies near the starting structure, and from the starting structure too where the guess goes far. A few collinear magnetic orders are tried wherever a moment survives, and the relaxation keeps the starting symmetry unless such an order lowers it. All this is at 0 K, for perfectly ordered crystals, without zero-point energy, spin–orbit coupling, a Hubbard U or long-range dispersion forces.", "caveats": ["Spin–orbit coupling, which is left out, may narrow this gap. In our tests on 186 insulators with lead, pooled over methods from PBE and r²SCAN to hybrids and G₀W₀, it took 0.3 eV off the gap in the median, and up to 1.4."]}, "structure": {"cell": {"a": 9.094, "b": 8.345, "c": 12.809, "beta": 90.56}, "sites": [["Rb", "4e", 0.013, 0.0571, 0.3305], ["Pb", "4e", 0.2451, 0.5591, 0.4966], ["Pb", "4e", 0.487, 0.0189, 0.6735], ["Cl", "4e", 0.0384, 0.1799, 0.0695], ["Cl", "4e", 0.2626, 0.1403, 0.8097], ["Cl", "4e", 0.2693, 0.6822, 0.7146], ["Cl", "4e", 0.2894, 0.5481, 0.9964], ["Cl", "4e", 0.4595, 0.1601, 0.1032]], "relaxed_in": "PBE", "starting_structure": "a guess, made by putting other elements into another crystal's structure, and relaxing or resizing it with learned potentials", "before_relaxation": {"space_group": "P2_1/c", "cell": {"a": 9.014, "b": 8.106, "c": 12.666, "beta": 90.12}, "sites": [["Rb", "4e", 0.0114, 0.0579, 0.3317], ["Pb", "4e", 0.2475, 0.5637, 0.4949], ["Pb", "4e", 0.4895, 0.0015, 0.6751], ["Cl", "4e", 0.0392, 0.1801, 0.0738], ["Cl", "4e", 0.2688, 0.1462, 0.8108], ["Cl", "4e", 0.2717, 0.6862, 0.7178], ["Cl", "4e", 0.2874, 0.5456, 0.9974], ["Cl", "4e", 0.4582, 0.1634, 0.1008]]}}, "values": {"volume_Å3_per_atom": 30.37, "density_g_per_cm3": 4.63, "formation_energy_eV_per_atom": -1.423, "band_gap_eV": 3.64, "least_direct_gap_eV": 3.76, "magnetic_order": "none"}, "notes_on_the_results": {"notes": ["Relaxed RbPb₂Cl₅: space group P2_1/c, 32 atoms in the primitive cell, 30.37 Å³ per atom, 4.63 g/cm³", "Neighbours: Rb has 9 Cl at 3.39 to 3.77 Å. Pb1 has 7 Cl at 2.89 to 3.30 Å. Pb2 has 7 Cl at 2.84 to 3.48 Å [1 more Cl at 3.90 Å]. Cl1 has 2 Pb at 2.89 and 2.90 Å (104° apart) and 3 Rb (1 at 3.43, 1 at 3.51 and 1 at 3.77 Å). Cl2 has 2 Pb at 2.88 and 2.92 Å (110° apart) and 2 Rb at 3.41 and 3.48 Å. Cl3 has 3 Pb (1 at 2.96, 1 at 2.98 and 1 at 3.48 Å, the nearest two 110° apart) and 2 Rb at 3.41 and 3.42 Å. Cl4 has 3 Pb (1 at 2.93, 1 at 3.00 and 1 at 3.30 Å) and 2 Rb at 3.39 and 3.55 Å. Cl5 has 4 Pb at 2.84 to 3.26 Å.", "Formation energy: −1.423 eV per atom, from bcc Rb (space group Im-3m), fcc Pb (space group Fm-3m) and Cl₂ molecules.", "Magnetism: no moments survive from a start with parallel spins.", "Band gap (PBE): 3.64 eV, indirect, from Γ to a point near k = (0.11, 0.38, 0.38). The least direct gap is 3.76 eV, at a point near k = (0.19, 0.29, 0.22). Spin–orbit coupling, which is left out, may narrow this gap. In our tests on 186 insulators with lead, pooled over methods from PBE and r²SCAN to hybrids and G₀W₀, it took 0.3 eV off the gap in the median, and up to 1.4. Here k is in the reciprocal axes of the conventional cell."]}, "run_times": {"this_calculation": ["The learned potential PET-MAD, first guess at the structure, which DFT may not use (32 atoms): 14 s on 4 vCPUs (AMD EPYC).", "PBE single point (32 atoms, 12 k-points, spin-polarised): 24 s on 4 vCPUs (AMD EPYC).", "PBE relaxation, 2 runs (32 atoms): 15 s (12 k-points, 8 steps) and 21 s (48 k-points, 2 steps) on 16 vCPUs.", "PBE single point with band energies, 3 runs (32 atoms, 12 k-points): from 12 s (bands at 27 k-points) to 56 s (bands at 23 k-points) on 16 vCPUs, summing to 90 s.", "Together these used 36 vCPU-minutes."]}}